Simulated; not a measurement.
{"property": "local vibrational modes of a defect", "host": "4H-SiC", "formula": "SiC", "defect": "Sc on a site of Si paired with an interstitial H", "symbol": "Sc_Si–H_i", "charge": "0", "space_group_of_the_host": "P6_3mc", "series": ["Local modes of an interstitial H paired with another defect, in 4H-SiC", "Local modes of Sc_Si–H_i in 4H-SiC, by charge", "Local modes of Sc_Si–H_i(0) across hosts"], "method": "Every value is calculated by DFT, and not measured, in the plane-wave PAW program VASP 6.6.1, and is in the meta-GGA r²SCAN unless it's under another method's name. The cell has 96 sites, on the lattice of r²SCAN in our DFT code, with one mean-value k-point, a cutoff of 500 eV and the PAW files C_GW_new, H_GW, Sc_sv_GW and Si. Each run began with a rough one in PBEsol. The form and spin that it starts from were the lowest at this charge in HSE06, in a search of many sites, shapes and spins in our DFT code, on an earlier build, in which this charge is stable for some Fermi levels. That leaves out states whose carrier spreads into the host's bands. Such a search misses a lower form in about 4% of cases. r²SCAN relaxed that start, and moved the light atom (H#1) by ±0.02 Å along three axes. The other force constants began as the perfect supercell's in r²SCAN, with guessed springs for new bonds. Those that a local mode needs were then calculated, by further moves along it, until at least 95% of it lay along calculated moves. That analysis is by our own code. To compare methods, the screened hybrid HSE06 and the GGAs PBEsol and RPBE were each set to relax the defect in that cell, and to move it there along the highest of those modes, up to three (only the highest of a degenerate set), allowing for a small change in their shape. All keep that one lattice. Each method's own would change its values. A stretch's anharmonic levels solve Schrödinger's equation on r²SCAN's curve along that mode alone. That leaves out its coupling to bends, rotation and the neighbours' own motion, which matters most for H between two atoms or in a strong hydrogen bond. There is no dispersion term, spin–orbit coupling, temperature or zero-point expansion of the lattice.", "lab_check": "For modes of H, r²SCAN passed a check against 43 measured lines, mostly stretches, in Si, Ge, III–V and II–VI compounds and oxides. Taking the anharmonic fundamental where one is given, it was 3.3% off on average and 12% at worst, and its changes between defects in one host were 15% off, with the right sign in all 61 that were over 3%. Ten of those stretches have only a harmonic value, which was 5% too high on average. With the same anharmonic shifts, HSE06 was about 4% off (mostly too high), PBEsol 6% (mostly too low) and RPBE 3%. Over both H and heavier atoms, 45 isotope shifts were 4.6% off. Most of the measured lines were read in abstracts, reviews and tables, and no mode in a gap of the host's bands was among them.", "known_error": "In 95 defects in oxides, nitrides and other crystals with wide gaps, a cell of about twice this size changed local modes by 0.5% on average and 2.6% at most, but for one that relaxed otherwise. A 2×2×2 k-mesh changed those of about 120 defects by 0.2% on average and 3% at most. Harder PAW files at 950 eV changed 115 defects' modes by 0.5% on average and 7% at most. Moving every atom changed three defects' by at most 0.2%. A mode near a band's edge can count as local in one cell and not in another, and one can be missed if it's weakly localised, above all in a gap, or if it lies mostly on a displaced neighbour. Under 1,000 cm⁻¹ HSE06's values, which come from its forces, are now and then rough. ", "definitions": "A local mode here lies outside the perfect crystal's phonon bands (over 1% above their top, or in a gap and 2.5% clear of them), and has at least 30% of its kinetic energy on the light atoms and their neighbours. The defect's other atoms may have modes of their own, which are given apart, and only where they were calculated and lie over 2% above the bands. The point group is that of the atoms within about 3 Å of the defect, to 0.05 Å. Modes that it makes degenerate are given as one, at their mean, since the cell's shape and its k-points can split them, and can lower the point group too. Wavenumbers are harmonic unless they're called anharmonic, and are for each element's commonest isotope. Whether a mode shows in infrared absorption or Raman scattering isn't calculated. A light atom's force constants and own wavenumbers are with every other atom held, along its three principal axes, and aren't lines of a spectrum. Its quartiles are those of the wavenumbers among which its kinetic energy along that axis is shared once all atoms move. Inside the host's bands these are rough, since they rest mostly on the perfect crystal's force constants, and are no sharp lines. A small v is a vacancy.", "structure_in_r²SCAN": {"shape": "One Sc lies on a 4-fold site of Si, with 4 C at 2.10 to 2.16 Å. One H lies between the sites, with 1 C at 1.08 Å. Those two atoms are 3.24 Å apart.", "point_group": "Cs", "atoms_Å": {"H#1": "0.000 0.000 0.000", "C#2": "0.004 -1.002 0.408", "Sc#3": "-0.001 -3.058 1.059"}, "largest_force_left_eV/Å": 0.008}, "electrons_in_r²SCAN": {"net_spin_μB": 0, "least_gap_within_one_spin_at_the_k_point_eV": 3.01, "energies_of_other_net_spins_above_it_unrelaxed_eV": {"2 μB": 2.99}}, "top_of_the_host's_phonon_bands_in_r²SCAN": "956 cm⁻¹, from the force constants of a perfect cell of 160 sites. Those lack the long-range field of the longest longitudinal optical waves, which may lie higher, or in a gap. Without that field a gap among the optical bands can also close, and a mode in it then isn't listed.", "local_modes": [{"r²SCAN_wavenumber_cm⁻¹": 3133, "degeneracy": 1, "lies": "228% above the host's phonon bands", "motion": "It mainly stretches C#2–H#1.", "shares_of_its_kinetic_energy": {"H#1": 0.93, "C#2": 0.07}, "moves_for_a_longest_of_1": {"H#1": "0.00 0.93 -0.37", "C#2": "0.00 -0.07 0.03"}, "changes_of_bonds_with_those_moves": {"H#1–C#2": 1.08}, "direction_of_H#1's_move": "68° from the c axis", "isotopes_in_r²SCAN": [{"change": "D in place of H at H#1", "wavenumber_cm⁻¹": 2296, "shift_cm⁻¹": -836.8, "ratio_of_H's_to_D's": 1.364}, {"change": "¹³C in place of ¹²C at C#2", "wavenumber_cm⁻¹": 3124, "shift_cm⁻¹": -8.5}], "anharmonic_in_r²SCAN": {"fundamental_cm⁻¹": 2996, "change_from_the_harmonic_%": -4.4, "first_overtone_cm⁻¹": 5852, "fundamental_with_D_cm⁻¹": 2223, "ratio_of_H's_to_D's": 1.348, "change_in_C#2–H#1_in_Å_and_energy_in_eV": ["-0.274 2.262", "-0.137 0.415", "0.000 0.000", "0.137 0.242", "0.274 0.753", "0.411 1.331"]}, "by_method_cm⁻¹": {"r²SCAN": 3133, "HSE06": 3122, "PBEsol": 2950, "RPBE": 3020}, "methods'_range_as_%_of_their_mean": 6.0}, {"r²SCAN_wavenumber_cm⁻¹": 1019, "degeneracy": 1, "lies": "7% above the host's phonon bands", "motion": "H#1 moves across its bond to C#2: a bend, or wag.", "shares_of_its_kinetic_energy": {"H#1": 0.9}, "moves_for_a_longest_of_1": {"H#1": "0.00 -0.39 -0.92"}, "direction_of_H#1's_move": "23° from the c axis", "isotopes_in_r²SCAN": [{"change": "D in place of H at H#1", "no_value": "It then mixes with other modes, or no longer counts as local."}], "by_method_cm⁻¹": {"r²SCAN": 1019, "HSE06": 1029, "PBEsol": 997, "RPBE": 996}, "methods'_range_as_%_of_their_mean": 3.2}, {"r²SCAN_wavenumber_cm⁻¹": 978, "degeneracy": 1, "lies": "2% above the host's phonon bands, but so near them that the longest longitudinal optical waves, which the cell lacks, may reach it", "motion": "H#1 moves across its bond to C#2: a bend, or wag.", "shares_of_its_kinetic_energy": {"H#1": 0.74}, "moves_for_a_longest_of_1": {"H#1": "-1.00 0.00 0.00"}, "direction_of_H#1's_move": "90° from the c axis", "isotopes_in_r²SCAN": [{"change": "D in place of H at H#1", "no_value": "It then mixes with other modes, or no longer counts as local."}], "by_method_cm⁻¹": {"r²SCAN": 978, "HSE06": 994, "PBEsol": 954, "RPBE": 957}, "methods'_range_as_%_of_their_mean": 4.1}, {"r²SCAN_wavenumber_cm⁻¹": 654, "degeneracy": 1, "lies": "in the gap between the host's phonon bands, from 627 to 740 cm⁻¹", "motion": "It's mostly a motion of other atoms, with under a tenth of its kinetic energy on H#1.", "shares_of_its_kinetic_energy": {"C#2": 0.64, "Sc#3": 0.08, "H#1": 0.05}, "moves_for_a_longest_of_1": {"H#1": "0.00 -0.79 0.60", "C#2": "0.00 -0.93 0.37", "Sc#3": "0.00 0.18 -0.06"}, "isotopes_in_r²SCAN": [{"change": "D in place of H at H#1", "no_value": "It then mixes with other modes, or no longer counts as local."}, {"change": "¹³C in place of ¹²C at C#2", "no_value": "It then mixes with other modes, or no longer counts as local."}]}], "light_atoms_in_r²SCAN": [{"atom": "H#1", "neighbours_Å": {"C#2": 1.081}, "principal_axes": [{"axis": "0.00 -0.93 0.37", "force_constant_eV/Å²": 33.9, "own_wavenumber_cm⁻¹": 3025, "quartiles_cm⁻¹": [3130, 3130, 3130]}, {"axis": "0.00 0.37 0.93", "force_constant_eV/Å²": 3.65, "own_wavenumber_cm⁻¹": 992, "quartiles_cm⁻¹": [1020, 1020, 1020]}, {"axis": "1.00 0.00 0.00", "force_constant_eV/Å²": 3.28, "own_wavenumber_cm⁻¹": 941, "quartiles_cm⁻¹": [920, 980, 980]}], "harmonic_zero_point_energy_saved_by_D_meV": 88}], "bonds_by_method_Å": {"H#1–C#2": {"r²SCAN": 1.081, "HSE06": 1.085, "PBEsol": 1.103, "RPBE": 1.093}}, "host_crystal": {"primitive_cell_Å": ["3.0779 0.0000 0.0000", "-1.5390 2.6655 0.0000", "0.0000 0.0000 10.0772"], "supercell_matrices": {"96 sites": [[4, 2, 0], [-2, 2, 0], [1, 2, 1]]}}, "run_times": ["r²SCAN relaxation, force constants and local modes, in VASP, in the small cell (97 atoms): 2,122 s on 16 vCPUs (Intel Xeon).", "HSE06 relaxation and displacements, in VASP, in the small cell (97 atoms): 1,252 s on 32 vCPUs (Intel Xeon).", "PBEsol relaxation and displacements, in VASP, in the small cell (97 atoms): 225 s on 16 vCPUs (AMD EPYC).", "RPBE relaxation and displacements, in VASP, in the small cell (97 atoms): 243 s on 16 vCPUs (AMD EPYC).", "r²SCAN single point at another spin, in VASP, in the small cell (97 atoms): 210 s on 16 vCPUs (Intel Xeon)."]}